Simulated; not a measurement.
{"material": "R-3m MgAl₂Se₄(0001) on P4₂/m La₂Pd₂O₅(100)", "family": "junctions of semiconductors and insulators", "design": {"substrate": "La2Pd2O5", "film": "MgAl2Se4", "fit": 1}, "method": "One abrupt interface between two stoichiometric slabs in vacuum, at 0 K, with the film strained to the substrate. Indices are on the axes of each space group's standard setting. Each crystal was relaxed beforehand in r²SCAN+rVV10 in VASP. The learned potential PET-MAD ranked its faces and endings, and with D3 chose the arrangement, and but for magnetic metals and some other magnets set the film's thinning and inner displacements and each slab's far face, which DFT holds as they are. r²SCAN+rVV10 in our DFT code (PAW, 480 eV, dipole correction) relaxed up to 6 Å on each side of the interface, and the same atoms of each slab alone, for up to three pairs of endings. The values are those of the pair with the highest work of separation less the cost of its two cuts, which is the potential's less what the bare slabs gain in DFT. Band edges are those of the unstrained bulk crystals in HSE06, plus any spin–orbit shift from r²SCAN in VASP, lined up by the atoms' potentials in each slab's middle, and followed to the interface along any field there.", "check_against_measurements": {"summary": "The valence offsets were compared with published measurements on 103 pairs, whatever face was measured, and the conduction offsets on 40, many of them derived from measured gaps. They were 0.91 and 0.93 eV off (root mean square). Half of the valence offsets were within 0.38 eV, but 19 missed by over 1 eV, and the worst by 3.9 eV. Sorted afterwards, those with a face that is said to be made neutral by a partly filled plane, or with a warning of a field, did no better than predicting no change, and those with a gap of over 6 eV were about 1.2 eV off. The work and the dipole are unchecked. About a fifth of the library was added after this comparison: most of its magnets, ordered alloys and semimetals, every crystal of over 24 atoms, and those with Pr, Nd or a noble gas.", "properties": {"valence offset": {"bar": "missed, with a mean error in a change of 0.92 eV, against a bar of 0.35 and 1.76 for predicting no change", "least_change_taken_as_resolved": "0.95 eV"}, "conduction offset": {"bar": "missed, with a mean error in a change of 0.70 eV, against a bar of 0.35 and 1.42 for predicting no change", "least_change_taken_as_resolved": "0.95 eV"}}}, "known_limit": "Our DFT code often warns that a k-mesh, which is shifted off Γ, lacks the crystal's symmetry. For 107 bulk crystals with that warning, the HSE06 gaps were within 0.1 eV of VASP's. Its effect on the slabs is untested.", "warnings": ["Nothing tests how far the two crystals would react in time, or whether this interface could be grown. Other faces, endings or oxygen contents can give very different values."], "caution": "Some of these results are doubtful; see the notes after them.", "substrate": {"formula": "La2Pd2O5", "space_group": "P4_2/m", "lattice_lengths_A": [6.678, 6.678, 5.611], "face": "(100)", "cells_in_the_ending": 1, "outer_planes_before_relaxing": "O, La at 0.7 Å, O₂ at 1.3 Å, La at 1.8 Å (the cut goes through a plane of O₂, and leaves it partly filled, with O)", "on_the_relaxed_bare_face": "each element's outermost atom lies at a depth of 0.0 Å for O, 0.7 Å for La and 2.0 Å for Pd", "hse06_gap_eV": 2.86, "r2scan_rvv10_gap_without_spin_orbit_coupling_eV": 1.48, "spin_orbit_coupling_included": true, "bare_ionisation_energy_eV": 5.47, "bare_electron_affinity_eV": 2.61}, "film": {"formula": "MgAl2Se4", "space_group": "R-3m", "lattice_lengths_A": [3.874, 3.874, 38.571], "face": "(0001)", "cells_in_the_ending": 1, "outer_planes_before_relaxing": "Se, Al at 1.1 Å", "on_the_relaxed_bare_face": "each element's outermost atom lies at a depth of 0.0 Å for Se, 1.1 Å for Al and 4.8 Å for Mg", "note": "The lattice lengths are the unstrained crystal's, and the bare levels the strained film's.", "hse06_gap_eV": 1.96, "r2scan_rvv10_gap_without_spin_orbit_coupling_eV": 1.75, "spin_orbit_coupling_included": true, "bare_ionisation_energy_eV": 5.31, "bare_electron_affinity_eV": 3.35}, "fit": "6 cells of MgAl₂Se₄(0001) on 2 of La₂Pd₂O₅(100), with [10-10] along [010], in 74.9 Å² and 228 atoms; the film is strained by −0.5% and −3.5% in the plane and +1.4% along its normal", "values": {"valence_offset_eV": 0.14, "conduction_offset_eV": -0.76, "work_of_separation_J_per_m2": 0.33, "shortest_distance_across_A": 3.0, "interface_dipole_eV": -0.02, "alignment": "between types I and II, as the two valence edges are nearly level"}, "standard_errors": {}, "definitions": {"valence_offset_eV": "The film's valence edge less the substrate's.", "conduction_offset_eV": "The film's conduction edge less the substrate's.", "work_of_separation_J_per_m2": "The energy to part the interface into two relaxed slabs, with the film still strained.", "shortest_distance_across_A": "The shortest distance between an atom of the substrate and one of the film.", "interface_dipole_eV": "How far joining raises the film's levels against the substrate's, from where a common vacuum level puts them."}, "search": ["the learned potential PET-MAD, with D3's dispersion, relaxed 32 placings, and has a work of separation of 0.40 J/m² for this one", "La₂Pd₂O₅ ends, before relaxing and in one cell of its face, in O, La at 0.7 Å, O₂ at 1.3 Å, La at 1.8 Å (the cut goes through a plane of O₂, and leaves it partly filled, with O)", "MgAl₂Se₄ ends, before relaxing and in one cell of its face, in Se, Al at 1.1 Å"], "other_endings": [], "bonding": "shortest distance across 3.00 Å (Se–O, the film's atom first); contacts within 1.17 times their covalent radii and 0.7 Å of both atoms' shortest: Se–La 2.7 per nm² at 3.31 Å", "structure": {"cell_A": [[0.0, 6.678, 0.0], [-11.222, 0.0, 0.0], [0.0, 0.0, 64.8]], "symbols": "O La O O La Pd O O Pd Pd O O Pd La O O La O O La O O La Pd Pd O O Pd O O Pd La O O La O O La O O La Pd Pd O O Pd O O Pd La O O La O O La O O La Pd Pd O O Pd O O Pd La O O La O O La O O La Pd O O Pd Pd O O Pd La O O La O O La O O La Pd Pd O O Pd O O Pd La O O La O O La O O La Pd Pd O O Pd O O Pd La O O La O O La O O La Pd Pd O O Pd O O Pd La O O La O Se Al Se Mg Se Al Se Se Al Se Mg Se Al Se Se Al Se Mg Se Al Se Se Al Se Mg Se Al Se Se Al Se Mg Se Al Se Se Al Se Mg Se Al Se Se Al Se Mg Se Al Se Se Al Se Mg Se Al Se Se Al Se Mg Se Al Se Se Al Se Mg Se Al Se Se Al Se Mg Se Al Se Se Al Se Mg Se Al Se", "substrate_atoms": 144, "positions_from_the_learned_potential_A": [[-1.53, 0.41, 6.63], [-5.77, 1.92, 7.34], [-1.37, 3.91, 7.91], [-4.19, 3.99, 7.86], [-2.63, 5.96, 8.16], [-2.85, 2.7, 8.62], [-4.23, 1.31, 9.15], [-1.47, 1.35, 9.28], [-5.56, 4.63, 9.19], [-5.61, 2.06, 10.5], [-1.43, 5.35, 10.42], [-4.14, 5.35, 10.46], [-2.79, 4.0, 11.11], [-2.81, 0.71, 11.41], [-4.23, 2.72, 11.83], [-1.35, 2.72, 11.85], [-5.61, 4.92, 12.46], [-1.4, 0.0, 13.17], [-4.21, 0.0, 13.17], [-5.61, 1.76, 13.88], [-1.36, 3.97, 14.51], [-4.25, 3.97, 14.51], [-2.81, 5.96, 14.93], [-2.81, 2.7, 15.23], [-5.61, 4.61, 15.87], [-4.17, 1.34, 15.87], [-1.45, 1.34, 15.87], [-5.61, 2.06, 17.14], [-1.45, 5.34, 17.14], [-4.17, 5.34, 17.14], [-2.81, 3.97, 17.78], [-2.81, 0.71, 18.09], [-4.25, 2.7, 18.51], [-1.36, 2.7, 18.51], [-5.61, 4.92, 19.13], [-1.4, 0.0, 19.85], [-4.21, 0.0, 19.85], [-5.61, 1.76, 20.56], [-1.36, 3.97, 21.19], [-4.25, 3.97, 21.19], [-2.81, 5.96, 21.61], [-2.81, 2.7, 21.91], [-5.61, 4.61, 22.55], [-4.17, 1.34, 22.55], [-1.45, 1.34, 22.55], [-5.61, 2.06, 23.82], [-1.45, 5.34, 23.82], [-4.17, 5.34, 23.82], [-2.81, 3.97, 24.46], [-2.81, 0.71, 24.77], [-4.25, 2.7, 25.19], [-1.36, 2.7, 25.19], [-5.61, 4.92, 25.81], [-1.4, 0.0, 26.53], [-4.21, 0.0, 26.53], [-5.61, 1.76, 27.24], [-1.39, 3.96, 27.86], [-4.27, 3.96, 27.84], [-2.8, 5.98, 28.3], [-2.83, 2.69, 28.58], [-5.62, 4.63, 29.2], [-4.19, 1.34, 29.27], [-1.48, 1.34, 29.22], [-5.67, 2.07, 30.49], [-1.39, 5.37, 30.53], [-4.15, 5.34, 30.41], [-2.77, 3.99, 31.06], [-2.99, 0.74, 31.55], [-4.25, 2.78, 31.78], [-1.43, 2.69, 31.82], [-5.48, 4.75, 32.38], [-4.27, 6.43, 33.01], [-7.14, 0.41, 6.63], [-0.16, 1.92, 7.34], [-6.98, 3.91, 7.91], [-9.8, 3.99, 7.86], [-8.24, 5.96, 8.16], [-8.46, 2.7, 8.62], [-9.84, 1.31, 9.15], [-7.08, 1.35, 9.28], [-11.17, 4.63, 9.19], [-0.0, 2.06, 10.5], [-7.04, 5.35, 10.42], [-9.75, 5.35, 10.46], [-8.4, 4.0, 11.11], [-8.42, 0.71, 11.41], [-9.84, 2.72, 11.83], [-6.96, 2.72, 11.85], [0.0, 4.92, 12.46], [-7.01, 0.0, 13.17], [-9.82, 0.0, 13.17], [0.0, 1.76, 13.88], [-6.97, 3.97, 14.51], [-9.86, 3.97, 14.51], [-8.42, 5.96, 14.93], [-8.42, 2.7, 15.23], [0.0, 4.61, 15.87], [-9.78, 1.34, 15.87], [-7.06, 1.34, 15.87], [0.0, 2.06, 17.14], [-7.06, 5.34, 17.14], [-9.78, 5.34, 17.14], [-8.42, 3.97, 17.78], [-8.42, 0.71, 18.09], [-9.86, 2.7, 18.51], [-6.97, 2.7, 18.51], [0.0, 4.92, 19.13], [-7.01, 0.0, 19.85], [-9.82, 0.0, 19.85], [0.0, 1.76, 20.56], [-6.97, 3.97, 21.19], [-9.86, 3.97, 21.19], [-8.42, 5.96, 21.61], [-8.42, 2.7, 21.91], [0.0, 4.61, 22.55], [-9.78, 1.34, 22.55], [-7.06, 1.34, 22.55], [0.0, 2.06, 23.82], [-7.06, 5.34, 23.82], [-9.78, 5.34, 23.82], [-8.42, 3.97, 24.46], [-8.42, 0.71, 24.77], [-9.86, 2.7, 25.19], [-6.97, 2.7, 25.19], [0.0, 4.92, 25.81], [-7.01, 0.0, 26.53], [-9.82, 0.0, 26.53], [0.0, 1.76, 27.24], [-6.99, 3.96, 27.86], [-9.88, 3.95, 27.84], [-8.41, 5.97, 28.29], [-8.44, 2.69, 28.58], [-0.0, 4.63, 29.19], [-9.8, 1.33, 29.26], [-7.08, 1.34, 29.23], [-0.05, 2.06, 30.49], [-7.0, 5.37, 30.54], [-9.75, 5.33, 30.4], [-8.38, 3.97, 31.06], [-8.59, 0.71, 31.54], [-9.85, 2.75, 31.77], [-7.04, 2.69, 31.82], [-11.08, 4.72, 32.36], [-9.77, 6.32, 33.03], [-6.42, 3.71, 58.17], [-4.55, 2.58, 57.07], [-4.56, 2.48, 54.8], [-6.43, 3.62, 53.34], [-6.43, 1.42, 51.88], [-4.56, 4.72, 49.6], [-6.43, 3.59, 48.51], [-6.43, 1.42, 45.13], [-6.43, 3.63, 44.04], [-6.43, 3.59, 41.76], [-4.56, 4.73, 40.3], [-4.56, 2.51, 38.84], [-4.57, 2.37, 36.57], [-4.56, 4.59, 35.56], [-10.16, 3.71, 58.17], [-8.3, 2.58, 57.07], [-8.3, 2.48, 54.8], [-10.17, 3.62, 53.34], [-10.17, 1.42, 51.88], [-8.3, 4.72, 49.6], [-10.17, 3.59, 48.51], [-10.17, 1.42, 45.13], [-10.17, 3.63, 44.04], [-10.17, 3.59, 41.76], [-8.3, 4.73, 40.3], [-8.29, 2.53, 38.84], [-8.29, 2.45, 36.57], [-8.27, 4.64, 35.43], [-8.29, 0.37, 58.17], [-6.42, 5.92, 57.07], [-6.43, 5.82, 54.8], [-8.3, 0.28, 53.34], [-8.3, 4.76, 51.88], [-6.43, 1.38, 49.6], [-8.3, 0.25, 48.51], [-8.3, 4.76, 45.13], [-8.3, 0.29, 44.04], [-8.3, 0.26, 41.76], [-6.43, 1.39, 40.3], [-6.43, 5.87, 38.84], [-6.45, 5.78, 36.57], [-6.44, 1.29, 35.44], [-2.68, 3.71, 58.17], [-0.81, 2.58, 57.07], [-0.82, 2.48, 54.8], [-2.69, 3.62, 53.34], [-2.69, 1.42, 51.88], [-0.82, 4.72, 49.6], [-2.69, 3.59, 48.51], [-2.69, 1.42, 45.13], [-2.69, 3.63, 44.04], [-2.69, 3.59, 41.76], [-0.82, 4.73, 40.3], [-0.82, 2.53, 38.86], [-0.79, 2.4, 36.59], [-0.81, 4.65, 35.53], [-0.81, 0.37, 58.17], [-10.17, 5.92, 57.07], [-10.17, 5.82, 54.8], [-0.82, 0.28, 53.34], [-0.82, 4.76, 51.88], [-10.17, 1.38, 49.6], [-0.82, 0.25, 48.51], [-0.82, 4.76, 45.13], [-0.82, 0.29, 44.04], [-0.82, 0.26, 41.76], [-10.17, 1.39, 40.3], [-10.16, 5.87, 38.8], [-10.12, 5.85, 36.51], [-10.16, 1.37, 35.44], [-4.55, 0.37, 58.17], [-2.68, 5.92, 57.07], [-2.69, 5.82, 54.8], [-4.56, 0.28, 53.34], [-4.56, 4.76, 51.88], [-2.69, 1.38, 49.6], [-4.56, 0.25, 48.51], [-4.56, 4.76, 45.13], [-4.56, 0.29, 44.04], [-4.56, 0.26, 41.76], [-2.69, 1.39, 40.3], [-2.69, 5.87, 38.82], [-2.7, 5.82, 36.55], [-2.66, 1.32, 35.45]], "relaxed_positions_A": [[-1.53, 0.41, 6.63], [-5.77, 1.92, 7.34], [-1.37, 3.91, 7.91], [-4.19, 3.99, 7.86], [-2.63, 5.96, 8.16], [-2.85, 2.7, 8.62], [-4.23, 1.31, 9.15], [-1.47, 1.35, 9.28], [-5.56, 4.63, 9.19], [-5.61, 2.06, 10.5], [-1.43, 5.35, 10.42], [-4.14, 5.35, 10.46], [-2.79, 4.0, 11.11], [-2.81, 0.71, 11.41], [-4.23, 2.72, 11.83], [-1.35, 2.72, 11.85], [-5.61, 4.92, 12.46], [-1.4, 0.0, 13.17], [-4.21, 0.0, 13.17], [-5.61, 1.76, 13.88], [-1.36, 3.97, 14.51], [-4.25, 3.97, 14.51], [-2.81, 5.96, 14.93], [-2.81, 2.7, 15.23], [-5.61, 4.61, 15.87], [-4.17, 1.34, 15.87], [-1.45, 1.34, 15.87], [-5.61, 2.06, 17.14], [-1.45, 5.34, 17.14], [-4.17, 5.34, 17.14], [-2.81, 3.97, 17.78], [-2.81, 0.71, 18.09], [-4.25, 2.7, 18.51], [-1.36, 2.7, 18.51], [-5.61, 4.92, 19.13], [-1.4, 0.0, 19.85], [-4.21, 0.0, 19.85], [-5.61, 1.76, 20.56], [-1.36, 3.97, 21.19], [-4.25, 3.97, 21.19], [-2.81, 5.96, 21.61], [-2.81, 2.7, 21.91], [-5.61, 4.61, 22.55], [-4.17, 1.34, 22.55], [-1.45, 1.34, 22.55], [-5.61, 2.06, 23.82], [-1.45, 5.34, 23.82], [-4.17, 5.34, 23.82], [-2.81, 3.97, 24.46], [-2.81, 0.71, 24.77], [-4.25, 2.7, 25.19], [-1.36, 2.7, 25.19], [-5.61, 4.92, 25.81], [-1.4, 0.0, 26.53], [-4.21, 0.0, 26.53], [-5.61, 1.76, 27.24], [-1.38, 3.96, 27.86], [-4.27, 3.96, 27.85], [-2.8, 5.98, 28.3], [-2.83, 2.7, 28.59], [-5.61, 4.62, 29.21], [-4.18, 1.34, 29.27], [-1.48, 1.33, 29.23], [-5.67, 2.07, 30.5], [-1.38, 5.37, 30.56], [-4.14, 5.34, 30.42], [-2.77, 3.99, 31.09], [-3.01, 0.75, 31.52], [-4.25, 2.78, 31.79], [-1.43, 2.68, 31.84], [-5.48, 4.74, 32.38], [-4.26, 6.43, 33.02], [-7.14, 0.41, 6.63], [-0.16, 1.92, 7.34], [-6.98, 3.91, 7.91], [-9.8, 3.99, 7.86], [-8.24, 5.96, 8.16], [-8.46, 2.7, 8.62], [-9.84, 1.31, 9.15], [-7.08, 1.35, 9.28], [-11.17, 4.63, 9.19], [-0.0, 2.06, 10.5], [-7.04, 5.35, 10.42], [-9.75, 5.35, 10.46], [-8.4, 4.0, 11.11], [-8.42, 0.71, 11.41], [-9.84, 2.72, 11.83], [-6.96, 2.72, 11.85], [0.0, 4.92, 12.46], [-7.01, 0.0, 13.17], [-9.82, 0.0, 13.17], [0.0, 1.76, 13.88], [-6.97, 3.97, 14.51], [-9.86, 3.97, 14.51], [-8.42, 5.96, 14.93], [-8.42, 2.7, 15.23], [0.0, 4.61, 15.87], [-9.78, 1.34, 15.87], [-7.06, 1.34, 15.87], [0.0, 2.06, 17.14], [-7.06, 5.34, 17.14], [-9.78, 5.34, 17.14], [-8.42, 3.97, 17.78], [-8.42, 0.71, 18.09], [-9.86, 2.7, 18.51], [-6.97, 2.7, 18.51], [0.0, 4.92, 19.13], [-7.01, 0.0, 19.85], [-9.82, 0.0, 19.85], [0.0, 1.76, 20.56], [-6.97, 3.97, 21.19], [-9.86, 3.97, 21.19], [-8.42, 5.96, 21.61], [-8.42, 2.7, 21.91], [0.0, 4.61, 22.55], [-9.78, 1.34, 22.55], [-7.06, 1.34, 22.55], [0.0, 2.06, 23.82], [-7.06, 5.34, 23.82], [-9.78, 5.34, 23.82], [-8.42, 3.97, 24.46], [-8.42, 0.71, 24.77], [-9.86, 2.7, 25.19], [-6.97, 2.7, 25.19], [0.0, 4.92, 25.81], [-7.01, 0.0, 26.53], [-9.82, 0.0, 26.53], [0.0, 1.76, 27.24], [-6.99, 3.96, 27.86], [-9.88, 3.96, 27.84], [-8.41, 5.97, 28.29], [-8.44, 2.69, 28.59], [-0.0, 4.62, 29.2], [-9.79, 1.33, 29.26], [-7.09, 1.33, 29.23], [-0.05, 2.05, 30.49], [-7.0, 5.38, 30.56], [-9.75, 5.34, 30.4], [-8.38, 3.98, 31.07], [-8.59, 0.72, 31.51], [-9.85, 2.74, 31.78], [-7.04, 2.68, 31.84], [-11.07, 4.7, 32.36], [-9.74, 6.3, 33.05], [-6.41, 3.69, 58.17], [-4.54, 2.56, 57.08], [-4.55, 2.46, 54.8], [-6.42, 3.6, 53.34], [-6.42, 1.4, 51.88], [-4.55, 4.7, 49.6], [-6.42, 3.57, 48.51], [-6.42, 1.4, 45.13], [-6.42, 3.61, 44.04], [-6.42, 3.57, 41.76], [-4.55, 4.71, 40.3], [-4.55, 2.49, 38.85], [-4.56, 2.37, 36.57], [-4.56, 4.59, 35.55], [-10.15, 3.69, 58.17], [-8.28, 2.56, 57.08], [-8.29, 2.46, 54.8], [-10.16, 3.6, 53.34], [-10.16, 1.4, 51.88], [-8.29, 4.7, 49.6], [-10.16, 3.57, 48.51], [-10.16, 1.4, 45.13], [-10.16, 3.61, 44.04], [-10.16, 3.57, 41.76], [-8.29, 4.71, 40.3], [-8.28, 2.51, 38.85], [-8.29, 2.44, 36.57], [-8.26, 4.63, 35.43], [-8.28, 0.35, 58.17], [-6.41, 5.9, 57.08], [-6.42, 5.8, 54.8], [-8.29, 0.26, 53.34], [-8.29, 4.74, 51.88], [-6.42, 1.36, 49.6], [-8.29, 0.23, 48.51], [-8.29, 4.74, 45.13], [-8.29, 0.27, 44.04], [-8.29, 0.23, 41.76], [-6.42, 1.37, 40.3], [-6.42, 5.85, 38.85], [-6.44, 5.77, 36.57], [-6.43, 1.28, 35.45], [-2.67, 3.69, 58.17], [-0.8, 2.56, 57.08], [-0.81, 2.46, 54.8], [-2.68, 3.6, 53.34], [-2.68, 1.4, 51.88], [-0.81, 4.7, 49.6], [-2.68, 3.57, 48.51], [-2.68, 1.4, 45.13], [-2.68, 3.61, 44.04], [-2.68, 3.57, 41.76], [-0.81, 4.71, 40.3], [-0.81, 2.52, 38.87], [-0.79, 2.41, 36.6], [-0.81, 4.65, 35.52], [-0.8, 0.35, 58.17], [-10.15, 5.9, 57.08], [-10.16, 5.8, 54.8], [-0.81, 0.26, 53.34], [-0.81, 4.74, 51.88], [-10.16, 1.36, 49.6], [-0.81, 0.23, 48.51], [-0.81, 4.74, 45.13], [-0.81, 0.27, 44.04], [-0.81, 0.23, 41.76], [-10.16, 1.37, 40.3], [-10.15, 5.85, 38.79], [-10.11, 5.84, 36.49], [-10.16, 1.38, 35.44], [-4.54, 0.35, 58.17], [-2.67, 5.9, 57.08], [-2.68, 5.8, 54.8], [-4.55, 0.26, 53.34], [-4.55, 4.74, 51.88], [-2.68, 1.36, 49.6], [-4.55, 0.23, 48.51], [-4.55, 4.74, 45.13], [-4.55, 0.27, 44.04], [-4.55, 0.23, 41.76], [-2.68, 1.37, 40.3], [-2.68, 5.85, 38.82], [-2.69, 5.82, 36.54], [-2.66, 1.32, 35.44]], "largest_force_eV_per_A": 0.078}, "notes_on_the_results": {"warnings": ["La₂Pd₂O₅'s bare levels, and so the dipole, are those of its partly filled plane, and may be far from a real surface's. So may the line-up, where the crystals hardly bond."]}, "run_times": ["structure search with the learned potential PET-MAD and D3 (228 atoms): 291 s on 16 vCPUs (AMD EPYC).", "r²SCAN+rVV10 potentials and edges of a bulk crystal in our DFT code, 2 runs (7 to 18 atoms): 8 to 10 s each on 16 vCPUs (AMD EPYC).", "HSE06 band edges of a bulk crystal in our DFT code, 2 runs (7 to 18 atoms): 10 to 20 s each on 16 vCPUs (AMD EPYC, Intel Xeon).", "r²SCAN+rVV10 relaxation of a slab in our DFT code, 3 runs (84 to 228 atoms): 54 to 1,275 s each on 16 vCPUs (AMD EPYC).", "r²SCAN+rVV10 single point of a slab in our DFT code, 3 runs (84 to 228 atoms): 80 to 530 s each on 16 vCPUs (AMD EPYC)."]}